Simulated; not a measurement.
{"formula": "BiCuS", "space_group": "Pnma", "property": "orbital make-up of the electronic states", "method": {"name": "r²SCAN, with Löwdin's projections of the states", "program": "our DFT code", "known_error": "In our tests on 61 crystals, our DFT code and VASP agreed within 0.05 eV on a centre and 1 point on a share nine times in ten, but another choice of orbitals often changes a share by 10 to 60% of itself, and typically moves a centre by 0.1 eV, or by 0.3 for an early metal's d and 0.7 for a metal's p."}, "notes": ["Our DFT code projects the states on free atoms' orbitals, made orthogonal by Löwdin's method, and our own script averages over energy, so counts and shares are approximate.", "A shell's centre is the mean energy of the middle 80% of its filled states, over all its element's atoms, and its marks are the means around their 10% and 90% points. Its count includes its share of the bonds, so a formally empty shell has one too.", "Energies are from the Fermi level, and states are counted down to −12 eV, or −17 for Bi 6s, Bi 6p and S 3p. A shell may have gaps between its marks, so its centre is a mean and needn't be a level. Weight in a distant band can pull a mark far out, and the centre too.", "Densities of states are of both spins, and are converged to about 5%, except beside narrow peaks and in dips. Those at the Fermi level are averaged over about 0.1 eV, so beside a steep edge they take in its tail.", "The rest of the states lies in shells that aren't named, such as most elements' outer s, or in no orbital, as between the atoms. Most metals' empty p shells aren't projected on, so their neighbours' counts and shares take in part of that weight.", "These states are calculated without spin–orbit coupling, which would split Bi 6p.", "The remaining notes are on the crystal's structure and ground state.", "r²SCAN puts Cu's and Ag's filled d levels too high, so such a compound's gap is typically 0.6 to 1.1 eV too narrow, and can close."], "values": {"filled_shells": {"Bi 6s": {"electrons_per_atom": 1.9, "centre_eV": -11.36, "lower_mark_eV": -13.9, "upper_mark_eV": -6.6}, "Bi 6p": {"electrons_per_atom": 2.9, "centre_eV": -3.49, "lower_mark_eV": null, "upper_mark_eV": -1.2}, "Cu 3d": {"electrons_per_atom": 9.7, "centre_eV": -2.6, "lower_mark_eV": -4.4, "upper_mark_eV": -1.5}, "S 3p": {"electrons_per_atom": 4.8, "centre_eV": -4.52, "lower_mark_eV": -6.1, "upper_mark_eV": -1.3}}, "states_at_the_fermi_level_per_eV_per_atom": 0.031, "mean_states_per_eV_per_atom_in_ranges_from_the_fermi_level": {"−1.5 to 0 eV": 0.49, "−0.3 to 0 eV": 0.051, "0 to 0.3 eV": 0.15, "0 to 1.5 eV": 0.41}, "shares_at_the_fermi_level_percent": {"Bi 6p": 38, "S 3p": 31, "Cu 3d": 21, "Bi 6s": 1, "the rest": 10}, "states_at_the_fermi_level_per_eV_per_atom_of_its_element": {"Bi 6s": 0.001, "Bi 6p": 0.035, "Cu 3d": 0.019, "S 3p": 0.029}}, "structure": {"cell": {"a": 12.046, "b": 4.061, "c": 5.859}, "sites": [["Bi", "4c", 0.0172, 0.25, 0.1885], ["Cu", "4c", 0.2126, 0.25, 0.4924], ["S", "4c", 0.3103, 0.25, 0.1626]], "relaxed_in": "r²SCAN", "starting_structure": "a guess, made by putting other elements into another crystal's structure, and relaxing or resizing it with learned potentials"}, "ground_state": {"method": "r²SCAN", "program": "our DFT code", "energy_above_hull_meV_per_atom": 75, "magnetic_order": "none"}, "notes_on_the_results": {"notes": ["Part of Bi 6p lies far down, among the s bands, which pull its lower mark down to −8.5 eV, so that isn't given as a value.", "Within 1.5 eV of the Fermi level the density of states, per eV and atom and averaged over about 0.1 eV, is highest (1.08) at −1.40 eV. It stays above half of that from −2.93 to −0.83 eV, which reaches beyond those 1.5 eV. Within 1.5 eV of the Fermi level it is lowest (0.020) at −0.05 eV.", "The remaining notes are on the crystal's structure and ground state.", "Spin–orbit coupling takes the ground state's density of states at the Fermi level from 0.03 to 0.08 per eV per atom."]}, "run_times": {"this_property": ["Our DFT code, r²SCAN single point with density of states (12 atoms, 162 k-points, 1,056-point k-mesh for the density of states): 37 s on 16 vCPUs (AMD EPYC)."]}}